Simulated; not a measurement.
{"property": "local vibrational modes of a defect", "host": "4H-SiC", "formula": "SiC", "defect": "S on a site of C paired with S on a site of C", "symbol": "S_C–S_C", "charge": "+1", "space_group_of_the_host": "P6_3mc", "series": ["Local modes of S on a site of C paired with another defect, in 4H-SiC", "Local modes of S_C–S_C in 4H-SiC, by charge", "Local modes of S_C–S_C(+1) across hosts"], "method": "Every value is calculated by DFT, and not measured, in the plane-wave PAW program VASP 6.6.1, and is in the meta-GGA r²SCAN unless it's under another method's name. The cell has 96 sites, on the lattice of r²SCAN in our DFT code, with one mean-value k-point, a cutoff of 500 eV and the PAW files C_GW_new, S_GW and Si. Its charge has a uniform background, and its forces no correction for that. Each run began with a rough one in PBEsol, from neutral atoms, whose mismatch in charge can set off a BRMIX warning there. The form and spin that it starts from were the lowest at this charge in HSE06, in a search of many sites, shapes and spins in our DFT code, on an earlier build, in which this charge is stable for some Fermi levels. That leaves out states whose carrier spreads into the host's bands. Such a search misses a lower form in about 4% of cases. r²SCAN relaxed that start, and moved the light atom (S#1) by ±0.02 Å along three axes. The other force constants began as the perfect supercell's in r²SCAN, with guessed springs for new bonds. Those that a local mode needs were then calculated, by further moves along it, until at least 95% of it lay along calculated moves. That analysis is by our own code. To compare methods, the screened hybrid HSE06 and the GGAs PBEsol and RPBE were each set to relax the defect in that cell, and to move one light atom there along its stiffest axis. All keep that one lattice. Each method's own would change its values. There is no dispersion term, spin–orbit coupling, temperature or zero-point expansion of the lattice.", "lab_check": "For modes of heavier atoms, r²SCAN passed a check against 45 measured lines in semiconductors, with none in an oxide. It found no mode for one. Its harmonic values of the rest were 2.0% off on average and 9% at worst, and its changes between defects in one host were 8% off, with the right sign in 269 of the 270 that were over 3%. HSE06 was about 2% off, and PBEsol and RPBE 3 to 4% too low. Over both H and heavier atoms, 45 isotope shifts were 4.6% off. Most of the measured lines were read in abstracts, reviews and tables, and no mode in a gap of the host's bands was among them.", "known_error": "In 95 defects in oxides, nitrides and other crystals with wide gaps, a cell of about twice this size changed local modes by 0.5% on average and 2.6% at most, but for one that relaxed otherwise. A 2×2×2 k-mesh changed those of about 120 defects by 0.2% on average and 3% at most. Harder PAW files at 950 eV changed 115 defects' modes by 0.5% on average and 7% at most. Moving every atom changed three defects' by at most 0.2%. A mode near a band's edge can count as local in one cell and not in another, and one can be missed if it's weakly localised, above all in a gap, or if it lies mostly on a displaced neighbour. Under 1,000 cm⁻¹ HSE06's values, which come from its forces, are now and then rough. ", "definitions": "A local mode here lies outside the perfect crystal's phonon bands (over 1% above their top, or in a gap and 2.5% clear of them), and has at least 30% of its kinetic energy on the light atoms and their neighbours. The defect's other atoms may have modes of their own, which are given apart, and only where they were calculated and lie over 2% above the bands. The point group is that of the atoms within about 3 Å of the defect, to 0.05 Å. Modes that it makes degenerate are given as one, at their mean, since the cell's shape and its k-points can split them, and can lower the point group too. Wavenumbers are harmonic unless they're called anharmonic, and are for each element's commonest isotope. Whether a mode shows in infrared absorption or Raman scattering isn't calculated. A light atom's force constants and own wavenumbers are with every other atom held, along its three principal axes, and aren't lines of a spectrum. Its quartiles are those of the wavenumbers among which its kinetic energy along that axis is shared once all atoms move. Inside the host's bands these are rough, since they rest mostly on the perfect crystal's force constants, and are no sharp lines. A small v is a vacancy.", "structure_in_r²SCAN": {"shape": "One S lies on a 4-fold site of C, with 4 Si at 2.17 to 2.50 Å. One S lies on a 4-fold site of C, with 4 Si at 2.11 to 2.28 Å. Those two atoms are 3.03 Å apart. Of the host's other atoms, these have drawn together: Si–Si from 3.08 to 2.47 Å and Si–Si from 3.08 to 2.47 Å.", "point_group": "Cs", "atoms_Å": {"S#1": "0.000 0.000 0.000", "Si#2": "-0.004 0.782 -1.961", "Si#3": "1.764 1.080 0.686", "Si#4": "-1.771 1.075 0.685", "Si#5": "-0.010 -2.155 0.752", "S#6": "-0.013 -1.646 -2.542"}, "largest_force_left_eV/Å": 0.008}, "electrons_in_r²SCAN": {"net_spin_μB": 1, "moments_in_the_atoms'_spheres_μB": {"Si#5": 0.08}, "least_gap_within_one_spin_at_the_k_point_eV": 0.83, "energies_of_other_net_spins_above_it_unrelaxed_eV": {"3 μB": 0.97}}, "top_of_the_host's_phonon_bands_in_r²SCAN": "956 cm⁻¹, from the force constants of a perfect cell of 160 sites. Those lack the long-range field of the longest longitudinal optical waves, which may lie higher, or in a gap. Without that field a gap among the optical bands can also close, and a mode in it then isn't listed.", "local_modes": "In r²SCAN none was found about S#1, whose motion is shared among the host's own modes, or only weakly localised.", "light_atoms_in_r²SCAN": [{"atom": "S#1", "neighbours_Å": {"Si#2": 2.111, "Si#3": 2.179, "Si#4": 2.182, "Si#5": 2.282}, "principal_axes": [{"axis": "0.08 -0.27 0.96", "force_constant_eV/Å²": 20.4, "own_wavenumber_cm⁻¹": 417, "quartiles_cm⁻¹": [240, 400, 510]}, {"axis": "-0.99 -0.08 0.07", "force_constant_eV/Å²": 19.1, "own_wavenumber_cm⁻¹": 403, "quartiles_cm⁻¹": [270, 390, 510]}, {"axis": "-0.06 0.96 0.27", "force_constant_eV/Å²": 17.0, "own_wavenumber_cm⁻¹": 381, "quartiles_cm⁻¹": [260, 370, 460]}]}], "own_wavenumber_of_S#1_along_its_stiffest_axis": {"by_method_cm⁻¹": {"r²SCAN": 417, "HSE06": 418, "PBEsol": 410, "RPBE": 414}, "methods'_range_as_%_of_their_mean": 2.1}, "bonds_by_method_Å": {"mean from S#1 to Si#2, Si#3 and Si#4": {"r²SCAN": 2.158, "HSE06": 2.16, "PBEsol": 2.169, "RPBE": 2.168}}, "host_crystal": {"primitive_cell_Å": ["3.0779 0.0000 0.0000", "-1.5390 2.6655 0.0000", "0.0000 0.0000 10.0772"], "supercell_matrices": {"96 sites": [[4, 2, 0], [-2, 2, 0], [1, 2, 1]]}}, "run_times": ["r²SCAN relaxation, force constants and local modes, in VASP, in the small cell (96 atoms): 878 s on 16 vCPUs (AMD EPYC).", "HSE06 relaxation and displacements, in VASP, in the small cell (96 atoms): 2,098 s on 32 vCPUs (AMD EPYC).", "PBEsol relaxation and displacements, in VASP, in the small cell (96 atoms): 564 s on 16 vCPUs (AMD EPYC).", "RPBE relaxation and displacements, in VASP, in the small cell (96 atoms): 584 s on 16 vCPUs (AMD EPYC).", "r²SCAN single point at another spin, in VASP, in the small cell (96 atoms): 127 s on 16 vCPUs (AMD EPYC)."]}